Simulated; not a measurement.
{"material": "Cmcm InVO₄(011) on R-3m RbDyO₂(0001)", "family": "junctions of semiconductors and insulators", "design": {"substrate": "RbDyO2", "film": "InVO4", "fit": 1}, "method": "One abrupt interface between two stoichiometric slabs in vacuum, at 0 K, with the film strained to the substrate. Indices are on the axes of each space group's standard setting. Each crystal was relaxed beforehand in r²SCAN+rVV10 in VASP. The learned potential PET-MAD ranked its faces and endings, and with D3 chose the arrangement, and but for magnetic metals and some other magnets set the film's thinning and inner displacements and each slab's far face, which DFT holds as they are. r²SCAN+rVV10 in our DFT code (PAW, 480 eV, dipole correction) relaxed up to 6 Å on each side of the interface, and the same atoms of each slab alone, for up to three pairs of endings. The values are those of the pair with the highest work of separation less the cost of its two cuts, which is the potential's less what the bare slabs gain in DFT. Band edges are those of the unstrained bulk crystals in HSE06, plus any spin–orbit shift from r²SCAN in VASP, lined up by the atoms' potentials in each slab's middle, and followed to the interface along any field there.", "check_against_measurements": {"summary": "The valence offsets were compared with published measurements on 103 pairs, whatever face was measured, and the conduction offsets on 40, many of them derived from measured gaps. They were 0.91 and 0.93 eV off (root mean square). Half of the valence offsets were within 0.38 eV, but 19 missed by over 1 eV, and the worst by 3.9 eV. Sorted afterwards, those with a face that is said to be made neutral by a partly filled plane, or with a warning of a field, did no better than predicting no change, and those with a gap of over 6 eV were about 1.2 eV off. The work and the dipole are unchecked. About a fifth of the library was added after this comparison: most of its magnets, ordered alloys and semimetals, every crystal of over 24 atoms, and those with Pr, Nd or a noble gas.", "properties": {"valence offset": {"bar": "missed, with a mean error in a change of 0.92 eV, against a bar of 0.35 and 1.76 for predicting no change", "least_change_taken_as_resolved": "0.95 eV"}, "conduction offset": {"bar": "missed, with a mean error in a change of 0.70 eV, against a bar of 0.35 and 1.42 for predicting no change", "least_change_taken_as_resolved": "0.95 eV"}}}, "known_limit": "Where our DFT code holds a lanthanide's 4f shell in the core, it uses pslibrary's PAW files with an added f projector. That projector was set by agreement with VASP, so a repeat in VASP isn't wholly independent.", "warnings": ["The 4f electrons of Dy are held in the core, as for a trivalent atom, by pslibrary's PAW files with an added f projector that was set by agreement with VASP.", "Nothing tests how far the two crystals would react in time, or whether this interface could be grown. Other faces, endings or oxygen contents can give very different values."], "caution": "Some of these results are doubtful; see the notes after them.", "substrate": {"formula": "RbDyO2", "space_group": "R-3m", "lattice_lengths_A": [3.466, 3.466, 19.428], "face": "(0001)", "cells_in_the_ending": 2, "outer_planes_before_relaxing": "Rb, O₂ at 2.1 Å", "on_the_relaxed_bare_face": "each element's outermost atom lies at a depth of 0.0 Å for Rb, 1.8 Å for O and 2.9 Å for Dy", "hse06_gap_eV": 5.04, "r2scan_rvv10_gap_without_spin_orbit_coupling_eV": 4.04, "spin_orbit_coupling_included": true, "bare_ionisation_energy_eV": 2.27, "bare_electron_affinity_eV": -2.76}, "film": {"formula": "InVO4", "space_group": "Cmcm", "lattice_lengths_A": [5.751, 8.446, 6.621], "face": "(011)", "cells_in_the_ending": 1, "outer_planes_before_relaxing": "O₄, V at 0.6 Å, In₂ at 1.2 Å, V at 1.8 Å (the cut goes through a plane of O₆, and leaves it partly filled, with O₄)", "on_the_relaxed_bare_face": "each element's outermost atom lies at a depth of 0.0 Å for O, 0.6 Å for V and 1.2 Å for In", "note": "The lattice lengths are the unstrained crystal's, and the bare levels the strained film's.", "hse06_gap_eV": 4.65, "r2scan_rvv10_gap_without_spin_orbit_coupling_eV": 3.53, "spin_orbit_coupling_included": true, "bare_ionisation_energy_eV": 8.98, "bare_electron_affinity_eV": 4.33}, "fit": "1 cell of InVO₄(011) on 6 of RbDyO₂(0001), with [100] along [1-100], in 62.4 Å² and 156 atoms; the film is strained by +4.4% and −3.1% in the plane and −1.3% along its normal", "values": {"valence_offset_eV": -2.69, "conduction_offset_eV": -3.08, "work_of_separation_J_per_m2": 0.41, "shortest_distance_across_A": 2.85, "interface_dipole_eV": 4.01, "alignment": "staggered (type II), with the lower conduction edge in InVO₄ and the higher valence edge in RbDyO₂"}, "standard_errors": {}, "definitions": {"valence_offset_eV": "The film's valence edge less the substrate's.", "conduction_offset_eV": "The film's conduction edge less the substrate's.", "work_of_separation_J_per_m2": "The energy to part the interface into two relaxed slabs, with the film still strained.", "shortest_distance_across_A": "The shortest distance between an atom of the substrate and one of the film.", "interface_dipole_eV": "How far joining raises the film's levels against the substrate's, from where a common vacuum level puts them."}, "search": ["the learned potential PET-MAD, with D3's dispersion, relaxed 32 placings, and has a work of separation of 0.67 J/m² for this one", "RbDyO₂(0001) is made neutral by a partly filled outer plane, and ends, before relaxing and in 2 cells of its face, in Rb, O₂ at 2.1 Å", "InVO₄ ends, before relaxing and in one cell of its face, in O₄, V at 0.6 Å, In₂ at 1.2 Å, V at 1.8 Å (the cut goes through a plane of O₆, and leaves it partly filled, with O₄)", "the potential has no spin, and was given Y in place of Dy"], "other_endings": [], "bonding": "shortest distance across 2.85 Å (O–Rb, the film's atom first); contacts within 1.17 times their covalent radii and 0.7 Å of both atoms' shortest: O–Rb 8.0 per nm² at 2.85–3.26 Å, In–Rb 1.6 per nm² at 4.12 Å", "structure": {"cell_A": [[-5.2, -3.002, 0.0], [5.2, -9.006, 0.0], [0.0, 0.0, 53.76]], "symbols": "Rb O O Dy Dy O O Rb Rb O O Dy Dy O O Rb Rb O O Dy Dy O O Rb Rb O O Dy Dy O O Rb Rb O O Dy Dy O O Rb Rb O O Dy Dy O O Rb Rb O O Dy Dy O O Rb Rb O O Dy Dy O O Rb Rb O O Dy Dy O O Rb O O O O V In In V O O O O O O O O V In In V O O O O O O O O V In In V O O O O O O O O V In In V O O O O O O O O V In In V O O O O O O O O V In In V O O O O O O O O V In In V O O O O", "substrate_atoms": 72, "positions_from_the_learned_potential_A": [[-0.13, -6.08, 7.36], [-1.69, -6.98, 9.3], [1.66, -7.04, 9.19], [1.74, -5.0, 10.29], [-1.75, -5.01, 10.44], [0.02, -5.99, 11.56], [1.69, -3.02, 11.5], [1.73, -7.0, 13.6], [-1.73, -7.0, 13.6], [-0.0, -8.01, 15.7], [1.73, -5.0, 15.7], [-3.47, -6.0, 16.84], [-0.0, -6.0, 16.84], [-0.0, -4.0, 17.99], [-1.73, -7.0, 17.99], [1.73, -5.0, 20.08], [-0.0, -8.01, 20.08], [-0.02, -6.02, 22.05], [-1.71, -8.99, 22.09], [-1.76, -7.01, 23.35], [0.01, -4.0, 23.22], [1.68, -5.03, 24.31], [-1.67, -4.97, 24.41], [-0.04, -6.02, 26.36], [-1.86, -3.08, 7.36], [-3.43, -3.98, 9.3], [-0.07, -4.04, 9.19], [0.01, -2.0, 10.29], [1.72, -11.01, 10.44], [-1.71, -2.99, 11.56], [5.16, -9.03, 11.5], [-0.0, -4.0, 13.6], [-3.47, -4.0, 13.6], [-1.73, -5.0, 15.7], [-0.0, -2.0, 15.7], [-5.2, -3.0, 16.84], [-1.73, -3.0, 16.84], [-1.73, -1.0, 17.99], [-3.47, -4.0, 17.99], [-0.0, -2.0, 20.08], [-1.73, -5.0, 20.08], [-1.75, -3.01, 22.05], [-3.43, -5.98, 22.1], [-3.46, -4.0, 23.38], [3.47, -10.0, 23.21], [-0.03, -2.01, 24.29], [1.79, -10.96, 24.41], [-1.26, -2.77, 26.47], [1.6, -9.08, 7.36], [0.04, -9.98, 9.3], [3.4, -10.04, 9.19], [3.47, -8.0, 10.29], [-0.02, -8.01, 10.44], [1.75, -8.99, 11.56], [3.43, -6.02, 11.5], [3.47, -10.01, 13.6], [-0.0, -10.01, 13.6], [-3.47, -2.0, 15.7], [3.47, -8.01, 15.7], [-1.73, -9.01, 16.84], [1.73, -9.01, 16.84], [1.73, -7.0, 17.99], [-0.0, -10.01, 17.99], [3.47, -8.01, 20.08], [-3.47, -2.0, 20.08], [1.71, -9.02, 22.04], [0.03, -11.98, 22.09], [-0.02, -10.02, 23.34], [1.74, -7.0, 23.23], [3.41, -8.04, 24.34], [0.05, -7.99, 24.4], [1.73, -9.01, 26.31], [0.2, -7.95, 46.3], [2.92, -6.37, 46.3], [0.2, -10.81, 46.4], [-2.33, -6.42, 46.4], [-0.64, -9.36, 45.82], [1.16, -6.46, 45.22], [-4.24, -3.1, 45.11], [-2.44, -6.22, 44.84], [-0.64, -9.35, 44.15], [-3.29, -4.74, 44.56], [1.7, -4.57, 44.21], [-0.74, -5.98, 44.21], [4.51, -9.21, 43.75], [1.87, -10.74, 43.75], [-0.86, -2.95, 43.75], [1.85, -7.65, 43.6], [-1.65, -1.6, 43.21], [0.03, -10.51, 42.56], [0.06, -4.55, 42.73], [1.76, -7.49, 41.96], [-1.68, -1.54, 41.56], [0.96, -6.09, 41.58], [0.77, -8.86, 41.38], [3.44, -7.32, 41.37], [-1.63, -4.53, 41.27], [0.89, -3.07, 41.27], [-1.83, -7.27, 41.16], [-4.4, -2.84, 41.08], [-2.62, -5.9, 40.67], [-0.93, -2.83, 40.05], [-0.93, -8.84, 40.05], [-4.44, -2.77, 39.42], [-2.66, -5.83, 39.01], [0.0, -10.38, 38.93], [-0.23, -1.14, 38.86], [-2.75, -2.62, 38.86], [2.58, -5.81, 38.66], [-0.1, -7.34, 38.67], [2.35, -8.59, 38.6], [-0.19, -4.12, 38.51], [1.59, -7.19, 38.1], [-1.92, -7.12, 37.48], [-1.92, -1.12, 37.48], [-0.23, -4.06, 36.85], [1.55, -7.12, 36.44], [-0.99, -2.66, 36.36], [-1.22, -5.43, 36.29], [1.46, -3.91, 36.29], [1.59, -10.1, 36.09], [4.11, -8.62, 36.09], [-3.84, -3.87, 36.02], [-1.18, -8.42, 35.94], [0.6, -11.48, 35.53], [2.29, -8.41, 34.9], [-2.91, -5.41, 34.9], [-1.22, -8.35, 34.28], [0.54, -11.39, 33.86], [-2.01, -6.97, 33.78], [2.99, -6.72, 33.65], [0.47, -8.17, 33.66], [0.58, -2.38, 33.54], [-2.09, -3.92, 33.54], [0.39, -5.13, 33.27], [3.02, -9.69, 33.33], [-0.42, -3.73, 32.96], [-3.9, -3.71, 32.42], [1.32, -6.71, 32.24], [2.98, -9.64, 31.69], [-0.55, -3.51, 31.31], [2.22, -8.27, 31.14], [-3.18, -2.04, 31.15], [-0.52, -0.53, 31.14], [-0.34, -6.67, 30.69], [2.14, -5.24, 30.68], [-0.53, -9.48, 30.19], [-3.26, -4.84, 30.72], [-1.39, -7.99, 30.02], [0.2, -4.73, 29.82], [0.39, -11.19, 29.84], [-3.22, -4.87, 29.06], [-1.51, -7.72, 28.45], [-3.99, -3.39, 28.43], [1.07, -3.26, 28.56], [-1.56, -4.83, 28.6]], "relaxed_positions_A": [[-0.13, -6.08, 7.36], [-1.69, -6.98, 9.3], [1.66, -7.04, 9.19], [1.74, -5.0, 10.29], [-1.75, -5.01, 10.44], [0.02, -5.99, 11.56], [1.69, -3.02, 11.5], [1.73, -7.0, 13.6], [-1.73, -7.0, 13.6], [0.0, -8.01, 15.7], [1.73, -5.0, 15.7], [-3.47, -6.0, 16.84], [0.0, -6.0, 16.84], [0.0, -4.0, 17.99], [-1.73, -7.0, 17.99], [1.73, -5.0, 20.08], [0.0, -8.01, 20.08], [-0.03, -6.03, 22.12], [-1.7, -9.0, 22.18], [-1.75, -7.02, 23.39], [0.01, -4.0, 23.26], [1.68, -5.04, 24.34], [-1.66, -4.97, 24.44], [-0.02, -6.02, 26.39], [-1.86, -3.08, 7.36], [-3.43, -3.98, 9.3], [-0.07, -4.04, 9.19], [0.01, -2.0, 10.29], [1.72, -11.01, 10.44], [-1.71, -2.99, 11.56], [5.16, -9.03, 11.5], [0.0, -4.0, 13.6], [-3.47, -4.0, 13.6], [-1.73, -5.0, 15.7], [0.0, -2.0, 15.7], [-5.2, -3.0, 16.84], [-1.73, -3.0, 16.84], [-1.73, -1.0, 17.99], [-3.47, -4.0, 17.99], [0.0, -2.0, 20.08], [-1.73, -5.0, 20.08], [-1.76, -3.02, 22.13], [-3.43, -5.98, 22.18], [-3.46, -4.0, 23.43], [3.47, -10.01, 23.26], [-0.04, -2.03, 24.33], [1.8, -10.96, 24.46], [-1.43, -2.85, 26.49], [1.6, -9.08, 7.36], [0.04, -9.98, 9.3], [3.4, -10.04, 9.19], [3.47, -8.0, 10.29], [-0.02, -8.01, 10.44], [1.75, -8.99, 11.56], [3.43, -6.02, 11.5], [3.47, -10.01, 13.6], [0.0, -10.01, 13.6], [-3.47, -2.0, 15.7], [3.47, -8.01, 15.7], [-1.73, -9.01, 16.84], [1.73, -9.01, 16.84], [1.73, -7.0, 17.99], [0.0, -10.01, 17.99], [3.47, -8.01, 20.08], [-3.47, -2.0, 20.08], [1.71, -9.03, 22.12], [0.03, -11.99, 22.18], [-0.01, -10.02, 23.39], [1.74, -7.01, 23.26], [3.41, -8.04, 24.37], [0.06, -7.99, 24.44], [1.78, -8.97, 26.37], [0.2, -7.9, 46.15], [2.92, -6.33, 46.15], [0.2, -10.77, 46.25], [-2.33, -6.37, 46.24], [-0.64, -9.31, 45.67], [1.16, -6.41, 45.07], [-4.24, -3.06, 44.95], [-2.44, -6.18, 44.68], [-0.64, -9.3, 43.99], [-3.3, -4.7, 44.41], [1.7, -4.52, 44.05], [-0.74, -5.93, 44.05], [4.51, -9.16, 43.6], [1.86, -10.69, 43.6], [-0.87, -2.9, 43.59], [1.85, -7.6, 43.45], [-1.65, -1.55, 43.05], [0.03, -10.47, 42.4], [0.06, -4.51, 42.58], [1.76, -7.44, 41.81], [-1.68, -1.49, 41.4], [0.95, -6.05, 41.43], [0.77, -8.81, 41.23], [3.43, -7.28, 41.22], [-1.63, -4.48, 41.12], [0.89, -3.03, 41.11], [-1.83, -7.23, 41.0], [-4.4, -2.79, 40.92], [-2.62, -5.85, 40.52], [-0.93, -2.79, 39.89], [-0.93, -8.79, 39.89], [-4.44, -2.72, 39.27], [-2.66, -5.79, 38.86], [-0.0, -10.34, 38.77], [-0.24, -1.1, 38.71], [-2.75, -2.57, 38.7], [2.58, -5.77, 38.51], [-0.1, -7.29, 38.51], [2.34, -8.54, 38.44], [-0.19, -4.08, 38.36], [1.59, -7.14, 37.95], [-1.92, -7.08, 37.32], [-1.92, -1.07, 37.32], [-0.23, -4.01, 36.69], [1.55, -7.08, 36.28], [-0.99, -2.62, 36.2], [-1.23, -5.39, 36.13], [1.46, -3.86, 36.13], [1.59, -10.06, 35.93], [4.11, -8.58, 35.94], [-3.85, -3.82, 35.87], [-1.18, -8.37, 35.78], [0.6, -11.43, 35.37], [2.29, -8.37, 34.75], [-2.91, -5.36, 34.75], [-1.22, -8.3, 34.12], [0.55, -11.35, 33.72], [-2.01, -6.93, 33.63], [2.99, -6.67, 33.54], [0.47, -8.12, 33.55], [0.57, -2.31, 33.44], [-2.11, -3.85, 33.44], [0.39, -5.07, 33.21], [3.03, -9.65, 33.22], [-0.43, -3.67, 32.87], [-3.91, -3.66, 32.21], [1.31, -6.65, 32.11], [2.99, -9.6, 31.56], [-0.56, -3.47, 31.23], [2.21, -8.24, 31.01], [-3.17, -1.99, 31.0], [-0.53, -0.46, 30.99], [-0.35, -6.6, 30.7], [2.1, -5.2, 30.65], [-0.58, -9.4, 30.65], [-3.22, -4.94, 30.69], [-1.37, -8.0, 30.12], [0.18, -4.72, 29.75], [0.33, -11.01, 29.64], [-3.21, -4.94, 29.02], [-1.29, -8.0, 28.51], [-3.95, -3.48, 28.43], [1.1, -3.33, 28.49], [-1.54, -4.92, 28.54]], "largest_force_eV_per_A": 0.085}, "notes_on_the_results": {"warnings": ["Alone, the slab of RbDyO₂ has states deep in its gap, as a face that isn't fully reconstructed does. Its bare levels, the dipole and the work may therefore be far from a real surface's, and so may the line-up where the crystals hardly bond.", "InVO₄'s bare levels, and so the dipole, are those of its partly filled plane, and may be far from a real surface's. So may the line-up, where the crystals hardly bond.", "The joined cell has next to no gap in r²SCAN, so the offsets depend on how the states there are filled."]}, "run_times": ["structure search with the learned potential PET-MAD and D3 (156 atoms): 416 s on 16 vCPUs (AMD EPYC).", "r²SCAN+rVV10 potentials and edges of a bulk crystal in our DFT code, 2 runs (4 to 12 atoms): 6 to 9 s each on 16 vCPUs (AMD EPYC).", "HSE06 band edges of a bulk crystal in our DFT code (4 atoms): 16 s on 16 vCPUs (AMD EPYC).", "HSE06 band edges of a bulk crystal in our DFT code (12 atoms): 11 s on 16 vCPUs (Intel Xeon).", "r²SCAN+rVV10 relaxation of a slab in our DFT code, 2 runs (84 to 156 atoms): 68 to 1,395 s each on 16 vCPUs (Intel Xeon).", "r²SCAN+rVV10 single point of a slab in our DFT code, 3 runs (72 to 156 atoms): 21 to 389 s each on 16 vCPUs (Intel Xeon).", "r²SCAN+rVV10 relaxation of a slab in our DFT code (72 atoms): 228 s on 16 vCPUs (Intel Xeon)."]}